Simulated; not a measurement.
{"material": "amorphous Ge₃₈Se₃₈.₄Te₂₃.₆", "family": "chalcogenide glasses", "design": {"Ge": 38, "As": 0, "Sb": 0, "Si": 0, "Ga": 0, "chalcogens": {"Se": 62, "Te": 38}}, "nominal_atomic_percent": {"Ge": 38, "Se": 38.44, "Te": 23.56}, "method": "One small cell of this glass, which a learned potential quenched from the melt. r²SCAN-D3 in the DFT code relaxed the atoms without spin, in a cell whose volume the potential had set, and HSE06 was run on the result. A gap lies between a cell's highest filled and lowest empty levels at Γ. The gap without tail states leaves about four orbitals per hundred atoms out of each band. The formation energy is from the elements' crystals, with no correction. The quench is many orders of magnitude faster than any real melt's, and the glass has no hydrogen or pores, so a deposited film may be denser or lighter. This composition may crystallise or unmix when it is really melted. In tests r²SCAN-D3 lowered the potential's resting cells by 20 to 75 meV/atom, so the potential's structures are approximate.", "check_against_measurements": "None of these values has been checked against measurements.", "atoms_in_the_cell": {"Ge": 30, "Se": 31, "Te": 19}, "shows_crystalline_order": false, "formation_energy_ev_per_atom": -0.095, "r2scan_gap_ev": 0.814, "r2scan_gap_without_tail_states_ev": 1.329, "hse06_gap_ev": 1.176, "hse06_gap_without_tail_states_ev": 1.76, "relaxation": {"converged": true, "steps": 20, "energy_change_ev": -1.895, "largest_force_left_ev_per_angstrom": 0.053}, "structure_from_the_learned_potential": {"cubic_cell_side_angstrom": 13.577, "positions_angstrom": {"Ge": [[8.002, 8.432, 6.059], [4.944, 0.562, 5.544], [5.934, 6.341, 8.664], [2.741, 6.351, 2.543], [9.084, 0.811, 5.011], [4.924, 9.08, 3.531], [7.616, 3.202, 2.525], [11.274, 2.794, 13.542], [0.412, 9.195, 4.221], [1.999, 2.024, 6.733], [0.937, 10.103, 1.83], [12.424, 13.091, 9.797], [6.387, 11.978, 5.118], [1.042, 13.331, 3.1], [3.038, 0.355, 12.155], [12.394, 2.305, 9.939], [4.52, 12.164, 9.881], [3.694, 3.228, 4.262], [10.042, 2.717, 7.303], [4.955, 4.001, 11.664], [10.455, 4.941, 2.206], [8.369, 10.074, 2.692], [3.718, 8.593, 9.885], [11.517, 8.94, 10.399], [3.471, 8.272, 5.659], [13.149, 13.326, 0.118], [6.942, 12.46, 11.679], [12.322, 10.409, 7.637], [2.719, 6.022, 12.581], [10.372, 8.044, 13.305]], "Se": [[0.009, 12.428, 7.763], [9.984, 2.193, 9.63], [6.067, 11.249, 2.78], [12.011, 9.675, 12.613], [4.672, 5.189, 3.36], [3.596, 0.748, 9.773], [10.955, 0.48, 13.064], [12.143, 3.279, 2.147], [4.399, 2.972, 6.565], [3.629, 8.37, 1.604], [1.479, 5.233, 0.879], [4.681, 11.76, 12.305], [7.286, 6.161, 6.74], [8.826, 1.033, 2.674], [11.266, 1.335, 5.815], [8.743, 11.414, 12.777], [2.687, 11.699, 2.301], [4.648, 1.33, 3.231], [7.839, 2.23, 6.472], [2.755, 13.31, 6.087], [9.058, 4.593, 4.061], [3.024, 10.65, 8.874], [1.126, 1.266, 1.032], [12.656, 11.909, 2.023], [6.819, 12.164, 9.319], [8.745, 12.066, 5.501], [1.362, 2.979, 4.462], [12.816, 3.624, 11.964], [5.073, 5.943, 13.028], [13.318, 8.604, 8.868], [1.905, 10.119, 5.827]], "Te": [[6.69, 4.092, 9.757], [11.598, 9.657, 5.247], [0.698, 12.121, 11.66], [9.006, 4.242, 0.104], [3.299, 6.661, 8.075], [10.969, 5.128, 7.124], [7.22, 7.707, 3.465], [5.238, 2.04, 13.442], [10.235, 6.763, 10.998], [2.525, 4.194, 10.71], [7.533, 1.357, 12.093], [11.38, 7.354, 2.083], [5.717, 9.889, 6.672], [2.077, 8.423, 11.914], [7.876, 9.155, 0.064], [6.305, 8.403, 10.226], [1.093, 6.649, 4.566], [13.293, 4.256, 8.269], [10.266, 10.945, 9.206]]}}, "structure_relaxed_by_dft": {"cubic_cell_side_angstrom": 13.577, "positions_angstrom": {"Ge": [[8.049, 8.621, 5.863], [4.646, 0.304, 5.209], [6.15, 6.332, 8.708], [2.481, 6.236, 2.64], [9.061, 1.133, 4.932], [4.715, 9.413, 3.411], [7.815, 3.71, 2.621], [11.495, 2.842, 13.568], [0.551, 9.15, 4.167], [2.025, 1.649, 6.899], [0.974, 9.981, 1.693], [12.382, 12.909, 10.152], [6.437, 12.128, 4.972], [0.913, 13.115, 3.259], [2.943, 0.636, 12.279], [12.454, 1.951, 10.01], [4.354, 12.185, 10.008], [3.499, 3.066, 4.273], [10.07, 2.772, 7.335], [5.199, 4.097, 11.689], [10.76, 5.107, 2.261], [8.444, 10.118, 2.714], [3.719, 8.521, 9.878], [11.196, 8.9, 10.2], [3.832, 8.441, 5.636], [13.171, 13.242, 0.287], [6.914, 12.579, 11.67], [12.179, 10.457, 7.534], [2.821, 5.925, 12.63], [10.32, 8.063, 13.208]], "Se": [[13.346, 12.499, 7.907], [10.1, 1.676, 9.442], [6.322, 11.554, 2.635], [11.744, 9.785, 12.371], [4.392, 5.135, 3.591], [3.53, 0.783, 9.833], [11.041, 0.55, 13.162], [12.357, 3.328, 2.149], [4.544, 2.455, 6.406], [3.405, 8.183, 1.656], [1.539, 5.041, 0.818], [4.679, 12.002, 12.443], [7.594, 6.344, 6.863], [8.552, 1.324, 2.684], [11.28, 1.562, 5.675], [8.734, 11.455, 12.701], [2.661, 11.649, 2.227], [4.346, 1.216, 3.028], [7.873, 2.564, 6.432], [2.764, 12.937, 6.17], [9.442, 4.963, 4.137], [2.845, 10.619, 9.096], [0.93, 1.261, 1.324], [12.533, 11.757, 2.025], [6.63, 12.061, 9.364], [8.689, 12.423, 5.605], [1.263, 2.864, 4.771], [12.696, 3.677, 11.73], [5.152, 6.046, 13.043], [13.095, 8.619, 8.802], [1.832, 9.698, 6.129]], "Te": [[6.918, 4.044, 9.757], [11.707, 9.735, 5.102], [0.943, 12.204, 11.861], [9.251, 4.308, 0.195], [3.591, 6.663, 7.962], [11.037, 5.151, 7.736], [7.008, 7.853, 3.388], [5.725, 2.276, 13.477], [10.023, 6.707, 10.985], [2.741, 3.974, 10.886], [7.787, 1.445, 11.925], [11.77, 7.45, 1.704], [5.796, 10.108, 6.633], [1.968, 8.199, 11.759], [7.853, 9.303, 0.175], [6.303, 8.461, 10.196], [0.496, 6.49, 4.288], [13.333, 3.64, 8.119], [9.846, 10.561, 8.726]]}}, "run_times": ["a learned potential's quench at 0.5 K/ps in LAMMPS, 4 melts to a run, 4 runs (399 to 401 atoms): 5,169 to 6,499 s each on 4 vCPUs (AMD EPYC, Intel Xeon).", "a learned potential's quench of 6 small cells in LAMMPS (81 atoms): 322 s on 4 vCPUs (AMD EPYC).", "r²SCAN-D3 relaxation, 6 runs (80 to 81 atoms): 120 to 263 s each on 16 vCPUs (AMD EPYC, Intel Xeon).", "r²SCAN-D3 single point, 6 runs (80 to 81 atoms): 12 to 32 s each on 16 vCPUs (AMD EPYC, Intel Xeon).", "HSE06 single point, 6 runs (80 to 81 atoms): 36 to 75 s each on 16 vCPUs (AMD EPYC, Intel Xeon)."]}